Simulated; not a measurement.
{"formula": "Sr2AuAl6Si4", "space_group": "R-3m", "property": "plasma frequency and Fermi velocity", "method": {"name": "r²SCAN", "program": "The DFT code and BoltzTraP2 26.3.1", "known_error": "In our tests on 28 metals, its plasma frequencies missed the measured ones by 13% in the median and were mostly too high, most of all in the magnets Fe and FeSn, at 1.7 and 2.6 times the measured."}, "notes": ["BoltzTraP2 interpolated the bands from 612 irreducible k-points. The sums over the Fermi surface are at 300 K, without spin–orbit coupling. The plasma frequency is Drude's, unscreened. All electrons are taken to have one mean free path λ, which isn't calculated. Correlations that make electrons heavier are left out."], "structure": {"cell": {"a": 4.187, "c": 55.436}, "sites": [["Sr", "6c", 0, 0, 0.4327], ["Au", "3a", 0, 0, 0], ["Al", "6c", 0, 0, 0.0475], ["Al", "6c", 0, 0, 0.1835], ["Al", "6c", 0, 0, 0.317], ["Si", "6c", 0, 0, 0.1368], ["Si", "6c", 0, 0, 0.2713]], "relaxed_in": "r²SCAN", "starting_structure": "a guess, made by putting other elements into another crystal's structure, and relaxing or resizing it with learned potentials"}, "values": {"plasma_frequency_eV": 2.35, "rms_fermi_velocity_1e5_m_per_s": 6.13, "resistivity_times_mean_free_path_1e-16_ohm_m2": 57.3, "lowest_plasma_frequency_eV": 1.68, "highest_plasma_frequency_eV": 2.63, "resistivity_times_mean_free_path_along_best_axis_1e-16_ohm_m2": 46.7, "resistivity_times_mean_free_path_along_worst_axis_1e-16_ohm_m2": 105}, "ground_state": {"method": "r²SCAN", "program": "dft", "energy_above_hull_meV_per_atom": 0, "magnetic_order": "none"}, "notes_on_the_results": {"notes": ["The plasma frequency is 2.63 eV in the ab plane and 1.68 along c, with a root mean square of 2.35. On their own k-mesh, these sums have 0.12 states per eV and atom at the Fermi level.", "The resistivity times λ is 46.7 × 10⁻¹⁶ Ω m² in the ab plane and 105 along c, with a harmonic mean of 57.3."]}, "run_times": {"this_property": ["r²SCAN single point with band energies, 5 runs (13 atoms, 196 k-points): from 12 s (bands at 111 k-points) to 27 s (bands at 612 k-points) on 16 vCPUs (AMD EPYC), summing to 99 s.", "BoltzTraP2, band interpolation and Boltzmann transport, 3 runs (13 atoms, 7 bands): from 5 s (32 irreducible k-points) to 7 s (612 irreducible k-points) on 4 vCPUs (AMD EPYC), summing to 18 s.", "Together these used 28 vCPU-minutes."]}}